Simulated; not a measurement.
{"formula": "Ce2OsN3", "space_group": "Immm", "property": "plasma frequency and Fermi velocity", "method": {"name": "r²SCAN", "program": "The DFT code and BoltzTraP2 26.3.1", "known_error": "In our tests on 28 metals, its plasma frequencies missed the measured ones by 13% in the median and were mostly too high, most of all in the magnets Fe and FeSn, at 1.7 and 2.6 times the measured."}, "notes": ["BoltzTraP2 interpolated the bands from 980 irreducible k-points. The sums over the Fermi surface are at 300 K, without spin–orbit coupling. The plasma frequency is Drude's, unscreened. All electrons are taken to have one mean free path λ, which isn't calculated. Correlations that make electrons heavier are left out.", "Where Ce's 4f states lie at the Fermi level, their correlation can make the real velocity and plasma frequency far lower.", "The remaining notes are on the crystal's structure and ground state.", "r²SCAN leaves the 4f electron of trivalent Ce at the Fermi level, which can make an insulator a metal. A partly filled 4f shell has several states in r²SCAN, and a calculation can end in one that is up to 0.1 eV per atom above the lowest."], "structure": {"cell": {"a": 3.524, "b": 3.797, "c": 12.604}, "sites": [["Ce", "4i", 0, 0, 0.3511], ["Os", "2a", 0, 0, 0], ["N", "2d", 0.5, 0, 0.5], ["N", "4i", 0, 0, 0.1687]], "relaxed_in": "r²SCAN", "starting_structure": "a guess, made by putting other elements into another crystal's structure, and relaxing or resizing it with learned potentials"}, "values": {"plasma_frequency_eV": 3.45, "rms_fermi_velocity_1e5_m_per_s": 3.41, "resistivity_times_mean_free_path_1e-16_ohm_m2": 15.2, "lowest_plasma_frequency_eV": 0.75, "highest_plasma_frequency_eV": 5.39, "resistivity_times_mean_free_path_along_best_axis_1e-16_ohm_m2": 6.65, "resistivity_times_mean_free_path_along_worst_axis_1e-16_ohm_m2": 203}, "ground_state": {"method": "r²SCAN", "program": "dft", "energy_above_hull_meV_per_atom": 0, "magnetic_order": "none"}, "notes_on_the_results": {"notes": ["The plasma frequency is 5.39 eV along b, 2.48 along a and 0.75 along c, with a root mean square of 3.45. On their own k-mesh, these sums have 0.55 states per eV and atom at the Fermi level.", "The resistivity times λ is 6.65 × 10⁻¹⁶ Ω m² along b, 23.6 along a and 203 along c, with a harmonic mean of 15.2."]}, "run_times": {"this_property": ["r²SCAN single point with band energies, 3 runs (6 atoms, 576 k-points): from 7 s (bands at 166 k-points) to 11 s (bands at 320 k-points) on 4 vCPUs (AMD EPYC), summing to 27 s.", "r²SCAN single point with band energies, 2 runs (6 atoms, 576 k-points): 8 s (bands at 420 k-points) and 13 s (bands at 980 k-points) on 16 vCPUs (Intel Xeon).", "BoltzTraP2, band interpolation and Boltzmann transport, 3 runs (6 atoms, 8 bands): from 7 s (166 irreducible k-points) to 15 s (980 irreducible k-points) on 4 vCPUs (AMD EPYC), summing to 29 s.", "Together these used 9.3 vCPU-minutes."]}}